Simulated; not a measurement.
{"reaction": "RhCl(CO) + SiH2Cl2 → Rh(SiH2Cl)Cl2(CO)", "what": "Oxidative addition in the gas: the metal inserts into the Si–Cl bond of SiH2Cl2.", "about": "One reaction of two uncharged molecules in the gas. The first is a precursor for atomic layer or chemical vapour deposition, a fragment of one or the product of its earlier exchanges, and the other a co-reactant, etchant, by-product or radical that it may meet. Such reactions run where doses overlap, and are only analogues of those on a surface. The reaction was listed by rule, so the same pair may react faster in another way, and its molecules may never have been made. Each is taken as a monomer, though some, such as BH3 and many of Al's, dimerise. Formulas show which atoms are joined, and no multiple bonds.", "method": {"program": "PySCF 2.15.1, in Gaussian basis sets with density fitting. Elements beyond Kr have scalar-relativistic core potentials, and lighter ones no relativity.", "search": "The learned potential OrbMol-v2 searched each molecule's shapes, conformers and spins. It sought the path from random guesses with the bonds half made, and by drawing the free molecules together, and followed each saddle down on both sides. Isomers of one complex are taken to interconvert freely.", "structures": "The lowest few forms of each molecule and the lowest path's saddles were relaxed in ωB97X-D3(BJ), in def2-TZVP with def2-SVP on C and H. So were that path's intermediates, and the reactants' complex and the deepest one where the potential binds them by over 34 kJ/mol, in one whole spin. That functional also gave the harmonic vibrations (by finite differences), the dipoles, the Mayer bond orders and the Hirshfeld charges, whose free atoms are spherical, spin-restricted Hartree–Fock ones.", "energies": "Single points on those structures in def2-TZVPD, with no counterpoise correction. ωB97M-V is the main method, and each molecule has the spin that is lowest in it. Open shells are unrestricted, and so is a singlet saddle, pair's complex or molecule with a partly filled d shell, where ωB97X-D3(BJ) finds that lower. Those states were tested for stability only in that functional, from which the others start. The d⁰ molecules of Cr, Ru and Os were tested too, unless a doubt says otherwise, but are taken as open shells only where all four functionals prefer that by 8 kJ/mol or more, since exact exchange favours it. Other singlet molecules are restricted and untested. r²SCAN has no exact exchange, and usually puts barriers too low. Spin–orbit coupling is left out, but for the levels of free O, OH and halogen atoms, which are from separate first-order PBE0 runs in our DFT code.", "CCSD(T)": "On restricted Hartree–Fock orbitals with a frozen core, in def2-TZVPP, plus MP2's change on going to def2-QZVPP. It isn't extrapolated to a complete basis. Transition metals' outer s and p shells, and the d shells of Ga to Br and In to I, are correlated in these valence bases with no counterpoise correction, which overbinds their saddles and complexes (by up to 26 kJ/mol, or 39%, in a few tests in MP2).", "thermal_terms": "Ideal gases at 1 bar, of rigid rotors with unscaled harmonic vibrations, each in one conformer. The entropy of modes under about 100 cm⁻¹ is damped by Grimme's formula. All the methods share these terms.", "rates": "Transition-state theory from the free reactants over each saddle, with Eckart's tunnelling. That is in series with their meeting, as hard spheres 5 Å across, and with the products' parting, by detailed balance with such a meeting (or for a single product, with its falling apart at kT/h). They're forward rates, in the limit of high pressure, with any complex in a steady state. An error of 10 kJ/mol changes one eightfold at 300 °C. The shared entropies' error can be tenfold too, and isn't in the spread."}, "known_errors": ["Against measurements on small molecules, ωB97M-V missed three of our five marks. Its reaction enthalpies are off by 7 kJ/mol on average (8%) in 27 cases with no transition metal, which passed, and by 20 (24%) in 14 with one, which missed. Its 16 rates of abstraction are off threefold on average, which passed. Its 12 other rates are off twentyfold, and their changes between like cases by 106%, which missed. The worst are its only two of transition metals: Ti(NMe2)4 with NH3 is ten million times too slow, for no known reason, and Fe(CO)4 with H2, which changes spin, 20,000 times too fast. Its 20 activation energies are off by 7 kJ/mol (42%), which missed. In that order CCSD(T), which lacks that Ti case, is off by 6%, 16%, elevenfold, eightfold and 21%. Four more cases have no calculated rate. Nearly all the rates are of silanes and germanes, and none is of Mo, W, Ru, Rh or Ir, nor of an exchange between centres, a silylation, an addition to an oxo or a transfer of O.", "In 47 random cases with a rate, most of them small, a separate search from other random starts gave one over ten times higher in 1 (2%), by 300,000 times, and over ten times lower in 2.", "DFT refines only the potential's lowest saddle for a stage, unless that fails. "], "molecules": {"RhCl(CO)": {"spin": "triplet", "other_spins_over_it_kJ_mol": {"singlet, as one determinant that mixes spins (⟨S²⟩ is 0.80 in ωB97M-V), so the pure spin's gap can be twice this": {"ωB97M-V": 21.3, "PW6B95-D3(BJ)": 18.3, "PBE0-D3(BJ)": 21.6, "r²SCAN-D4": 25.5}}, "charges_e": ["Rh +0.40"], "dipole_D": 4.34, "symmetry_number": 1}, "SiH2Cl2": {"spin": "singlet", "reacting_bonds": ["Si–Cl 2.04 Å, order 1.18"], "charges_e": ["Si +0.35"], "dipole_D": 1.23, "symmetry_number": 2}, "Rh(SiH2Cl)Cl2(CO)": {"spin": "singlet", "reacting_bonds": ["Rh–Si 2.25 Å, order 0.96", "Rh–Cl 2.27 Å, order 0.99"], "charges_e": ["Rh +0.35"], "dipole_D": 2.08, "symmetry_number": 1}}, "the_parted_bond_in_the_product": "Si–Cl 3.24 Å, order 0.00", "reaction_enthalpy_at_298_K_kJ_mol": {"ωB97M-V": -64.4, "PW6B95-D3(BJ)": -78.2, "PBE0-D3(BJ)": -82.5, "r²SCAN-D4": -117.2, "CCSD(T)": -92.6, "range": "52.8 kJ/mol, 61% of their mean size", "signs": "agree"}, "of_which_zero_point_kJ_mol": 4.1, "reaction_entropy_at_298_K_J_mol_K": -161.1, "ωB97M-V_reaction_free_energy_at_1_bar_kJ_mol": {"100 °C": -3.6, "200 °C": 13.4, "300 °C": 30.4, "400 °C": 47.3}, "paths": [{"whole_spin": "singlet", "tries": 64, "path": "The lowest found. A lower one may exist.", "stages": [{"saddle_between": "the reactants' complex and an intermediate with both the old and the new bonds, by descents in DFT", "imaginary_mode_cm-1": "24i", "enthalpy_over_the_free_reactants_at_298_K_kJ_mol": {"ωB97M-V": -25.7, "PW6B95-D3(BJ)": -33.8, "PBE0-D3(BJ)": -27.2, "r²SCAN-D4": -37.1, "CCSD(T)": -46.5, "range": "20.8 kJ/mol, 61% of their mean size", "signs": "agree"}, "of_which_zero_point_kJ_mol": 4.2, "entropy_at_298_K_J_mol_K": -168.7, "parting": ["Si–Cl 2.10 Å, order 0.96"], "forming": ["Rh–Si 3.40 Å, order 0.03", "Rh–Cl 2.47 Å, order 0.33"], "charge_on_the_first_reactants_atoms_e": -0.16, "structure_Å": "Rh 0.00 0.00 0.00; C 0.15 -1.70 0.65; O 0.26 -2.77 1.03; Cl 1.53 -0.53 -1.55; Cl -0.27 2.29 -0.90; Si -0.90 1.69 -2.81; H 0.26 1.18 -3.55; H -1.47 2.92 -3.38; Cl -2.36 0.31 -2.60"}, {"saddle_between": "an intermediate with both the old and the new bonds and the product, by descents in DFT", "imaginary_mode_cm-1": "135i", "enthalpy_over_the_free_reactants_at_298_K_kJ_mol": {"ωB97M-V": -54.0, "PW6B95-D3(BJ)": -70.1, "PBE0-D3(BJ)": -67.9, "r²SCAN-D4": -97.2, "CCSD(T)": -81.3, "range": "43.2 kJ/mol, 58% of their mean size", "signs": "agree"}, "of_which_zero_point_kJ_mol": 3.5, "entropy_at_298_K_J_mol_K": -174.7, "parting": ["Si–Cl 2.53 Å, order 0.41"], "forming": ["Rh–Si 2.26 Å, order 0.87", "Rh–Cl 2.33 Å, order 0.73"], "other_bonds_between_the_two": ["Rh–Cl 2.57 Å, order 0.31"], "charge_on_the_first_reactants_atoms_e": 0.02, "structure_Å": "Rh 0.00 0.00 0.00; C -0.40 -1.79 -0.03; O -0.66 -2.90 -0.09; Cl -2.16 0.45 0.50; Cl 2.26 -0.39 -0.42; Si 0.61 0.52 -2.11; H -0.56 0.20 -2.96; H 1.80 0.61 -2.97; Cl 0.35 2.32 -1.07"}]}, {"whole_spin": "triplet", "tries": 240, "path": "The lowest found. A lower one may exist.", "stages": [{"saddle_between": "the reactants' complex and the product, by descents in DFT", "imaginary_mode_cm-1": "154i", "enthalpy_over_the_free_reactants_at_298_K_kJ_mol": {"ωB97M-V": 49.3, "PW6B95-D3(BJ)": 34.9, "PBE0-D3(BJ)": 35.8, "r²SCAN-D4": 8.7, "CCSD(T)": 37.3, "range": "40.6 kJ/mol, 122% of their mean size", "signs": "agree"}, "of_which_zero_point_kJ_mol": -1.0, "entropy_at_298_K_J_mol_K": -142.2, "parting": ["Si–Cl 2.55 Å, order 0.38"], "forming": ["Rh–Si 2.30 Å, order 0.83", "Rh–Cl 2.31 Å, order 0.81"], "charge_on_the_first_reactants_atoms_e": 0.16, "spin_on_them": 1.83, "structure_Å": "Rh 0.00 0.00 0.00; C -0.36 -1.92 -0.64; O -0.55 -2.97 -1.00; Cl -1.36 1.52 0.91; Cl 2.27 0.39 -0.12; Si 0.66 0.84 -2.04; H 1.51 -0.01 -2.89; H 1.00 2.28 -2.02; Cl -1.24 0.69 -2.85"}], "lowest_complexes_found": [{"what": "the reactants' complex", "enthalpy_over_the_free_reactants_at_298_K_kJ_mol": {"ωB97M-V": -43.7, "PW6B95-D3(BJ)": -42.8, "PBE0-D3(BJ)": -38.4, "r²SCAN-D4": -47.1, "range": "8.7 kJ/mol, 20% of their mean size", "signs": "agree"}, "entropy_at_298_K_J_mol_K": -145.2, "parting": ["Si–Cl 2.06 Å, order 1.06"], "forming": ["Rh–Si 3.22 Å, order 0.03", "Rh–Cl 2.76 Å, order 0.22"], "other_bonds_between_the_two": ["Rh–Cl 2.76 Å, order 0.22"], "charge_on_the_first_reactants_atoms_e": -0.16, "spin_on_them": 1.87}]}], "rates": {"whole_spin": "singlet", "°C": [100, 200, 300, 400], "log10_rate_constant_cm3_per_molecule_and_s": {"ωB97M-V": [-11.7, -12.3, -12.7, -12.9], "PW6B95-D3(BJ)": [-10.6, -11.4, -11.9, -12.3], "PBE0-D3(BJ)": [-11.5, -12.1, -12.5, -12.8], "r²SCAN-D4": [-10.2, -11.0, -11.6, -12.0], "CCSD(T)": [-9.6, -10.1, -10.8, -11.3], "range": [2.1, 2.2, 1.9, 1.6]}, "ωB97M-V_log10_chance_per_collision": [-2.1, -2.8, -3.2, -3.5], "ωB97M-V_limited_at_300_°C_by": "a saddle", "ωB97M-V_tunnelling_factor_at_the_highest_saddle": [1.0, 1.0, 1.0, 1.0]}, "doubts": ["A single product has to lose its energy in collisions, so at a reactor's low pressure the rate can be far lower, or the product may fall apart in another way.", "Some of these results are doubtful; see the notes after them."], "notes_on_the_results": {"doubts": ["DFT didn't confirm the potential's lowest saddle for a stage of the singlet path, so the one given is from its next, which was up to 39 kJ/mol higher.", "CCSD(T) is unsure for the triplet saddle, whose T1 diagnostic is 0.058.", "The rate is the singlet path's, which the reactants in their lowest spins can reach only by a change of spin. That crossing wasn't calculated, and can make it far slower.", "The triplet path, which the reactants enter with no crossing, gives a log10 rate constant of -18.3 at 300 °C in ωB97M-V, which is what would remain if they never crossed on the way in.", "Its highest saddle lies below the free reactants in electronic energy, where transition-state theory overstates the rate. No barrier was sought on the way into the complex before it."]}, "run_times": ["search over shapes, conformers and spins, with the learned potential OrbMol-v2, 3 runs (4 to 9 atoms): 13 to 30 s each on 4 vCPUs (Intel Xeon).", "ωB97X-D3(BJ) relaxations and vibrations, and single points in four functionals, in PySCF (4 atoms): 345 s on 16 vCPUs (Intel Xeon).", "ωB97X-D3(BJ) relaxations and vibrations, and single points in four functionals, in PySCF (5 atoms): 66 s on 4 vCPUs (AMD EPYC).", "ωB97X-D3(BJ) relaxations and vibrations, and single points in four functionals, in PySCF (9 atoms): 1,962 s on 8 vCPUs (AMD EPYC).", "search for a reaction's path, with the learned potential OrbMol-v2, 3 runs (9 atoms): 186 to 338 s each on 16 vCPUs (AMD EPYC, Intel Xeon).", "ωB97X-D3(BJ) saddle search and vibrations, and single points in four functionals, in PySCF, 3 runs (9 atoms): 1,572 to 7,316 s each on 8 vCPUs (AMD EPYC).", "CCSD(T) in a triple-zeta basis, and MP2 in that and a quadruple-zeta one, in PySCF, 3 runs (9 atoms): 975 to 2,193 s each on 16 vCPUs (AMD EPYC).", "ωB97X-D3(BJ) relaxation of a complex, its vibrations, and single points in four functionals, in PySCF (9 atoms): 1,511 s on 8 vCPUs (AMD EPYC).", "CCSD(T) in a triple-zeta basis, and MP2 in that and a quadruple-zeta one, in PySCF (9 atoms): 10,092 s on 32 vCPUs (AMD EPYC).", "CCSD(T) in a triple-zeta basis, and MP2 in that and a quadruple-zeta one, in PySCF (4 atoms): 470 s on 8 vCPUs (AMD EPYC).", "CCSD(T) in a triple-zeta basis, and MP2 in that and a quadruple-zeta one, in PySCF (5 atoms): 63 s on 4 vCPUs (AMD EPYC)."]}